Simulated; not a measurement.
{"capacitor": "A film of polar (Pca2₁) ZrO₂ (111), 6 cation planes thick, at the polar bulk's lattice, between Ru(0001) electrodes, polarised upwards, with one O vacancy just under cation plane 2 (by its place in the cubic fluorite), on a site that is threefold in the bulk", "model": "It's a periodic stack at 0 K, which starts as one domain with abrupt, coherent interfaces, though the search may move their outermost anions. One slab of the electrode joins the film's top to the next image's bottom, which shorts the capacitor. The cell's area is 45.7 Å², each plane has 4 of the film's cations, and the electrodes are strained onto it. Unless a change is named, the film starts stoichiometric, with each face ending in a whole plane of O, one for each outermost cation. Its polar axis is at about 55° to its normal. Polarisation is counted from the cubic fluorite's, with every O kept between its two planes of cations.", "method": "Plane-wave PAW DFT in VASP 6.6.1 at 520 eV, with 4 irreducible k-points, Gaussian smearing of 0.15 eV and no spin. For each face the learned potential PET-MAD proposed structures, from a basin-hopping search of the registry and the outermost atoms' places, at one orientation of the electrode. Where it found several low ones, they were ranked by three DFT steps each, in a film of 4 cation planes whose middle was held as in the bulk. The whole stack's atoms and its third cell vector were then relaxed in r²SCAN+rVV10, with PET-MAD proposing the steps. Every other method is a single point on that structure. In that relaxed stack PET-MAD tried 2 anions to take. After three DFT steps its best starts had 0.00 eV, 0.66 eV and 0.80 eV (from the unrelaxed site) over the one that was relaxed in r²SCAN+rVV10, as a neutral cell. The defect repeats every 46 Å² (2.2×10¹⁴ cm⁻²), with its nearest image 7.2 Å away. A defect can trade electrons with the electrodes, and a charged one is then a sheet of charge, which can cost more than a dilute one would. The O goes to O₂ at 0 K, with no zero-point energy or correction of the molecule's binding. Where atoms took each other's sites, the defect is given where it ended. The emptied site is carried with the cation planes beside it. The bands' shifts are those of the electrostatic potential at the cations. A barrier is the distance from the Fermi level to the film's band edge, extrapolated to its outermost cations along the straight line of the electrostatic potential at its middle's atoms, whose slope is the field. In a polar (001) fluorite that line is fitted with a tail from each face, which falls to 31% a plane, so its field is the one that the middle would have without the faces' distortions. r²SCAN+rVV10's edges are those of a crystal that repeats the film's middle, on a Γ-centred mesh and without spin–orbit coupling. A layer's offset is null where it lacks a fifth or more of the bulk's anions.", "known_errors": "These energies have no measured values to be checked against. Faces of nearly the same energy can have very different barriers, and the search can miss a lower one. Between HfO₂, Hf₀.₅Zr₀.₅O₂ and ZrO₂ on one electrode, beyond the usual shift between those films, 30% of the barriers differed by over 0.25 eV (14% of their mean), and the worst by 2.5 eV, which can reverse the change on switching. So such a difference may come from the face that was found, and not from the film or electrode.", "numerical_checks": "The relaxation took 5 DFT points, and left a largest force of 0.026 eV/Å. A single point with spin ended with no moment over 0.05 µB.", "doubts": ["Some of these results are doubtful; see the notes after them."], "the_film's_bulk": {"lattice": "stress-free", "atoms_in_its_cell": 12, "that_cell's_r²SCAN+rVV10_edges_A": [5.269, 5.059, 5.081], "angles_deg": [90.0, 90.0, 90.0], "gaps_eV": {"r²SCAN+rVV10": 4.39, "PBEsol": 3.83, "LDA": 3.79, "RPBE": 3.93, "TASK": 5.1, "HSE06": 5.53}, "the_polar_phase's_r²SCAN+rVV10_polarisation_across_the_film_uC_per_cm2": 31.7, "its_PBEsol_optical_permittivity": 5.53}, "the_electrodes": {"crystal": "hcp Ru", "face": "Ru(0001)", "r²SCAN+rVV10_bulk_a_b_c_A": [2.699, 2.699, 4.255], "principal_strains_to_fit_the_film_percent": [3.1, 0.4], "atomic_planes": 6, "atoms_in_its_first_plane": {"Ru": 7}}, "energy_to_make_it_eV": {"r²SCAN+rVV10": 5.02, "PBEsol": 4.59, "LDA": 5.03, "RPBE": 4.13, "the_methods_agree_in_sign": "yes", "PBEsol_on_a_finer_k-mesh": 4.56}, "without_the_defect": {"outcome": "It stays polar, with 112% of the bulk's polarisation across its middle.", "r²SCAN+rVV10_barriers_at_the_bottom_and_top_eV": {"for_electrons": [1.63, 1.86], "for_holes": [2.75, 2.52]}, "r²SCAN+rVV10_upward_field_MV_per_cm": 1.5}, "r²SCAN+rVV10_surroundings": {"the_emptied_site": {"height_above_the_bottom_cation_plane_A": 1.75, "its_nearest_atoms_before_A": "Zr 2.00; Zr 2.16; Zr 2.16; O 2.52; O 2.75; O 2.78; O 2.81; O 2.81", "and_after_A": "O 1.60; O 1.68; Zr 2.15; Zr 2.27; O 2.30; Zr 2.33; O 2.71; O 2.74"}, "electrons_that_the_electrode's_own_atoms_gain_at_the_bottom_and_top_by_Bader": [0.87, 0.01], "cation_planes_from_the_bottom": {"height_A": [0.0, 2.98, 5.94, 8.91, 11.87, 14.81], "cations'_offset_above_their_layer's_anions_A": [-0.16, 0.14, 0.16, 0.18, 0.18, 0.23], "that_offset_in_the_bulk_A": [0.17, 0.17, 0.17, 0.17, 0.17, 0.17], "states_at_the_Fermi_level_per_eV_and_cation": [0.14, 0.0064, 0.00025, 0.00035, 0.0062, 0.13], "cations'_mean_Bader_charge_e": [2.51, 2.67, 2.68, 2.68, 2.68, 2.52], "that_offset_without_the_defect_A": [0.17, 0.19, 0.18, 0.19, 0.18, 0.23], "the_defect's_shift_of_the_bands_against_the_Fermi_level_eV": [-0.07, -0.03, -0.07, -0.03, -0.01, 0.0]}}, "r²SCAN+rVV10_structure": {"formula": "O47Zr24Ru42", "cell_A": [[-3.504, 6.256, 0.0], [-7.305, 0.0, 0.0], [2.193, 1.593, 30.792]], "only_these_atoms_are_printed": "those within 4.5 Å of the defect", "the_emptied_site_x_y_z_A": [-7.56, 0.55, 1.75], "atoms_x_y_z_A": "O -5.41 1.80 -1.02; O -1.38 1.48 -0.76; O -3.06 4.24 -0.59; Zr -6.83 0.24 -0.25; Zr -3.02 0.11 0.02; Zr -4.83 3.45 0.11; Zr -8.57 3.33 0.12; O -6.75 4.28 0.25; O -3.36 2.05 0.71; O -8.70 5.80 0.80; O -4.66 5.70 0.86; O -7.03 1.89 1.06; O -8.92 3.44 2.20; O -4.78 3.50 2.23; O -3.13 0.16 2.33; Zr -3.26 2.15 2.85; Zr -8.48 5.43 2.97; Zr -6.91 2.33 3.00; Zr -5.01 5.37 3.09; O -5.30 1.17 3.11; O -6.80 4.27 3.58; O -1.26 1.28 3.69; O -3.05 5.10 3.76; O -5.15 5.46 5.21; O -6.60 2.31 5.22; Zr -1.18 1.29 5.95"}, "notes_on_the_results": {"doubts": ["The polar offset reversed at cation plane 1, so the energy includes that change in the film itself.", "Atoms near the defect ended up to 1.5 Å from their sites, so the energy includes their moving, and it may be spread over several sites.", "At one face or both, the electrode's atoms moved by a median of up to 0.5 Å against the film, so the energy includes its sliding or rearranging."]}, "run_times": ["r²SCAN+rVV10 relaxation of the film's bulk crystal in VASP (12 atoms): 715 s on 32 vCPUs (AMD EPYC).", "r²SCAN+rVV10, PBEsol, LDA, RPBE, TASK band edges of the film's bulk crystal in VASP (12 atoms): 106 s on 32 vCPUs (AMD EPYC).", "HSE06 band edges of the film's bulk crystal in VASP (12 atoms): 2,530 s on 32 vCPUs (AMD EPYC).", "r²SCAN+rVV10 Berry phases and PBEsol optical permittivity of the film's bulk crystal in VASP (12 atoms): 964 s on 32 vCPUs (AMD EPYC).", "r²SCAN+rVV10 relaxation of an electrode's bulk crystal in VASP (2 atoms): 217 s on 16 vCPUs (AMD EPYC).", "r²SCAN+rVV10 relaxation and single points of a molecule in VASP (2 atoms): 313 s on 16 vCPUs (AMD EPYC).", "search for an interface's structure with the learned potential PET-MAD, 2 runs (78 atoms): 400 to 442 s each on 32 vCPUs (AMD EPYC).", "first relaxation of a capacitor with the learned potential PET-MAD, 5 runs (90 to 114 atoms): 13 to 20 s each on 8 vCPUs (AMD EPYC, Intel Xeon).", "r²SCAN+rVV10 relaxation of a capacitor in VASP, with steps from PET-MAD, 9 runs (90 to 114 atoms): 1,678 to 3,109 s each on 32 vCPUs (AMD EPYC).", "search for a defect's site with the learned potential PET-MAD (114 atoms): 200 s on 32 vCPUs (AMD EPYC).", "r²SCAN+rVV10 single point of a capacitor in VASP, with Bader charges by critic2, 2 runs (113 to 114 atoms): 679 to 843 s each on 32 vCPUs (AMD EPYC).", "PBEsol, LDA, RPBE single points of a capacitor in VASP, 2 runs (113 to 114 atoms): 890 to 1,164 s each on 32 vCPUs (AMD EPYC).", "PBEsol single point of a capacitor in VASP, 2 runs (113 to 114 atoms): 726 to 878 s each on 32 vCPUs (AMD EPYC, Intel Xeon).", "r²SCAN+rVV10 single point of a capacitor with spin in VASP, 2 runs (113 to 114 atoms): 1,905 to 2,661 s each on 32 vCPUs (AMD EPYC).", "TASK single point of a capacitor in VASP (114 atoms): 1,017 s on 32 vCPUs (AMD EPYC).", "r²SCAN+rVV10 band edges and Berry phase of a crystal that repeats the film's middle in VASP (12 atoms): 120 s on 32 vCPUs (AMD EPYC)."]}